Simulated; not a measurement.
{"formula": "K2Al2H2O3", "space_group": "C2/m", "property": "effective masses", "method": {"name": "r²SCAN without spin–orbit coupling or phonons, as the bare bands' conductivity masses, averaged over each edge's carriers at 300 K", "program": "The DFT code and BoltzTraP2 26.3.1", "known_error": "In our tests against HSE06 with spin–orbit coupling, r²SCAN's mean masses were 8% off for the electrons of 12 semiconductors and 13% off for the holes of nine, which were mostly too light."}, "notes": ["A carrier's mass is the harmonic mean over directions.", "The distance to the next band is the least at one k-point, among the states within 0.1 eV of the edge.", "Coordinates of k are in the reciprocal axes of the conventional cell.", "The remaining notes are on the crystal's structure and ground state.", "The gap in r²SCAN is typically 20 to 30% too narrow, by our tests."], "structure": {"cell": {"a": 11.254, "b": 8.117, "c": 6.041, "beta": 91.21}, "sites": [["K", "4i", 0.1077, 0, 0.755], ["K", "4i", 0.3519, 0, 0.3138], ["Al", "8j", 0.126, 0.2955, 0.1558], ["O", "4e", 0.25, 0.25, 0], ["O", "4g", 0, 0.2429, 0], ["O", "4i", 0.3741, 0, 0.756], ["H", "8j", 0.1295, 0.182, 0.3827]], "relaxed_in": "r²SCAN", "starting_structure": "a guess, made by putting other elements into another crystal's structure, and relaxing or resizing it with learned potentials"}, "values": {"electron_mass_mₑ": 1.3, "electron_masses_by_direction_mₑ": {"along b": 0.87, "along a": 1.1, "normal to the ab plane": 3.0}, "electron_density_of_states_mass_mₑ": 1.4, "effective_density_of_conduction_states_at_300_K_per_cm3": 4.1e+19, "conduction_bottom_at": "zone-boundary point k = (1, 0, −0.5)", "distance_to_the_next_conduction_band_eV": 0.25, "hole_mass_mₑ": 1.7, "hole_masses_by_direction_mₑ": {"at 6° from [10−1]": 1.4, "along b": 1.9, "at 22° from the normal to the ab plane": 1.9}, "hole_density_of_states_mass_mₑ": 1.6, "effective_density_of_valence_states_at_300_K_per_cm3": 5.2e+19, "valence_top_at": "zone-boundary point k = (1, 0, 0)", "distance_to_the_next_valence_band_eV": 0.32}, "ground_state": {"method": "r²SCAN", "program": "dft", "energy_above_hull_meV_per_atom": 0, "magnetic_order": "none"}, "run_times": {"this_property": ["r²SCAN single point with band energies, 5 runs (18 atoms, 32 k-points): from 6 s (bands at 59 k-points) to 18 s (bands at 292 k-points) on 16 vCPUs, summing to 53 s.", "BoltzTraP2, band interpolation and Boltzmann transport (18 atoms, 6 bands, 573 irreducible k-points): 5 s on 4 vCPUs (Intel Xeon).", "Together these used 14 vCPU-minutes."]}}